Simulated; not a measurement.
{"formula": "Fr5CuBi2", "space_group": "R-3m", "property": "orbital make-up of the electronic states", "method": {"name": "r²SCAN+rVV10, with Löwdin's projections of the states", "program": "our DFT code", "known_error": "In our tests on 61 crystals, our DFT code and VASP agreed within 0.05 eV on a centre and 1 point on a share nine times in ten, but another choice of orbitals often changes a share by 10 to 60% of itself, and typically moves a centre by 0.1 eV, or by 0.3 for an early metal's d and 0.7 for a metal's p."}, "notes": ["Our DFT code projects the states on free atoms' orbitals, made orthogonal by Löwdin's method, and our own script averages over energy, so counts and shares are approximate.", "A shell's centre is the mean energy of the middle 80% of its filled states, over all its element's atoms, and its marks are the means around their 10% and 90% points. Its count includes its share of the bonds, so a formally empty shell has one too.", "Energies are from the valence-band top, and states are counted down to −12 eV, or −17 for Bi 6s and Bi 6p. A shell may have gaps between its marks, so its centre is a mean and needn't be a level. Weight in a distant band can pull a mark far out, and the centre too.", "The shares of the highest filled and the lowest empty state are means over any states that are degenerate with them. Those within 0.3 eV can differ, since a flatter band nearby can outweigh that state.", "These states are calculated without spin–orbit coupling, which would split Bi 6p, and could mix or swap the make-up of the band edges.", "The remaining notes are on the crystal's structure and ground state.", "Nearly all the compounds of Fr from which the hull is built are copies of like elements' compounds, so a missing competing phase is likelier than usual.", "The ground state's two gaps alone don't show whether spin–orbit coupling has inverted the bands.", "With spin–orbit coupling a gap in r²SCAN+rVV10 is usually too narrow, unless the bands are inverted, so it needn't be nearer the real one than the gap without."], "caution": "Some of these results are doubtful; see the notes after them.", "structure": {"cell": {"a": 6.599, "c": 30.166}, "sites": [["Fr", "3a", 0, 0, 0], ["Fr", "6c", 0, 0, 0.1415], ["Fr", "6c", 0, 0, 0.2835], ["Cu", "3b", 0, 0, 0.5], ["Bi", "6c", 0, 0, 0.415]], "relaxed_in": "r²SCAN+rVV10", "starting_structure": "a guess, made by putting other elements into another crystal's structure, with its cell estimated from like compounds, by learned potentials and a fit to DFT's volumes"}, "values": {"filled_shells": {"Cu 3d": {"electrons_per_atom": 9.8, "centre_eV": -1.91, "lower_mark_eV": -2.3, "upper_mark_eV": -1.5}, "Bi 6s": {"electrons_per_atom": 1.8, "centre_eV": -9.69, "lower_mark_eV": -10.3, "upper_mark_eV": -8.3}, "Bi 6p": {"electrons_per_atom": 4.6, "centre_eV": -0.92, "lower_mark_eV": -2.5, "upper_mark_eV": -0.3}}, "shares_within_0.3_eV_of_the_valence_band_top_percent": {"Bi 6p": 74, "Cu 3d": 12, "the rest": 14}, "shares_within_0.3_eV_of_the_conduction_band_bottom_percent": {"Bi 6s": 16, "Bi 6p": 10, "Cu 3d": 5, "the rest": 69}, "shares_of_the_highest_filled_state_percent": {"Bi 6p": 81, "Cu 3d": 11, "the rest": 8}, "shares_of_the_lowest_empty_state_percent": {"Bi 6s": 18, "Cu 3d": 6, "Bi 6p": 1, "the rest": 75}}, "ground_state": {"method": "r²SCAN+rVV10", "program": "our DFT code", "energy_above_hull_meV_per_atom": 28, "magnetic_order": "none"}, "notes_on_the_results": {"notes": ["The rest of the states lies in shells that aren't named, such as most elements' outer s, or in no orbital, as between the atoms. At the conduction-band bottom it is so large that the named shells are a poor description. Most metals' empty p shells aren't projected on, so their neighbours' counts and shares take in part of that weight.", "The remaining notes are on the crystal's structure and ground state.", "In r²SCAN+rVV10, a gap as narrow as this crystal's is often half the real one, or less."]}, "run_times": {"this_property": ["Our DFT code, r²SCAN+rVV10 single point with density of states (8 atoms, 5×5×5 k-mesh, 10×10×10 k-mesh for the density of states): 52 s on 16 vCPUs (Intel Xeon)."]}}